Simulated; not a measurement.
{"capacitor": "A film of polar (Pca2₁) Hf₀.₅Zr₀.₅O₂ (001), 8 cation planes thick, at the polar bulk's lattice, between Ti-ended TiN(111) electrodes, polarised upwards, with one added H atom between cation planes 3 and 4", "model": "It's a periodic stack at 0 K, which starts as one domain with abrupt, coherent interfaces, though the search may move their outermost anions. One slab of the electrode joins the film's top to the next image's bottom, which shorts the capacitor. The cell's area is 79.2 Å², each plane has 6 of the film's cations, and the electrodes are strained onto it. The alloy is one ordered arrangement, with the same composition in every layer, so its gap can differ from a random alloy's. Unless a change is named, the film starts stoichiometric, with each face ending in half of a plane of O, one for each outermost cation. Polarisation is counted from the cubic fluorite's, with every O kept between its two planes of cations.", "method": "Plane-wave PAW DFT in VASP 6.6.1 at 520 eV, with 2 irreducible k-points, Gaussian smearing of 0.15 eV and no spin. For each face the learned potential PET-MAD proposed structures, from a basin-hopping search of the registry and the outermost atoms' places, at one orientation of the electrode. Where it found several low ones, they were ranked by three DFT steps each, in a film of 6 cation planes whose middle was held as in the bulk. The whole stack's atoms and its third cell vector were then relaxed in r²SCAN+rVV10, with PET-MAD proposing the steps. Every other method is a single point on that structure. In that relaxed stack PET-MAD tried 24 places for the atom. PET-MAD can miss a charged form or a better site, so a last start was copied from the ion that DFT found in another of our calculations. After three DFT steps the potential's best starts, and then that one, had 1.07 eV, 1.11 eV and 0.00 eV over the one that was relaxed in r²SCAN+rVV10, as a neutral cell. The defect repeats every 79 Å² (1.3×10¹⁴ cm⁻²), with its nearest image 5.2 Å away. A defect can trade electrons with the electrodes, and a charged one is then a sheet of charge, which can cost more than a dilute one would. The H comes from H₂ at 0 K, with no zero-point energy or correction of the molecule's binding. Where atoms took each other's sites, the defect is given where it ended. The bands' shifts are those of the electrostatic potential at the cations. A barrier is the distance from the Fermi level to the film's band edge, extrapolated to its outermost cations along the straight line of the electrostatic potential at its middle's atoms, whose slope is the field. In a polar (001) fluorite that line is fitted with a tail from each face, which falls to 31% a plane, so its field is the one that the middle would have without the faces' distortions. r²SCAN+rVV10's edges are those of a crystal that repeats the film's middle, on a Γ-centred mesh and without spin–orbit coupling. A layer's offset is null where it lacks a fifth or more of the bulk's anions.", "known_errors": "These energies have no measured values to be checked against. Faces of nearly the same energy can have very different barriers, and the search can miss a lower one. Between HfO₂, Hf₀.₅Zr₀.₅O₂ and ZrO₂ on one electrode, beyond the usual shift between those films, 30% of the barriers differed by over 0.25 eV (14% of their mean), and the worst by 2.5 eV, which can reverse the change on switching. So such a difference may come from the face that was found, and not from the film or electrode.", "numerical_checks": "The relaxation took 10 DFT points, and left a largest force of 0.026 eV/Å. A single point with spin ended with moments of up to 0.29 µB, on Ti, and an energy 0.126 eV a cell lower.", "the_film's_bulk": {"lattice": "stress-free", "atoms_in_its_cell": 12, "that_cell's_r²SCAN+rVV10_edges_A": [5.245, 5.035, 5.057], "angles_deg": [90.0, 90.0, 90.0], "gaps_eV": {"r²SCAN+rVV10": 4.59, "PBEsol": 4.03, "LDA": 3.97, "RPBE": 4.14, "TASK": 5.33, "HSE06": 5.75}, "the_polar_phase's_r²SCAN+rVV10_polarisation_across_the_film_uC_per_cm2": 54.7, "its_PBEsol_optical_permittivity": 5.22}, "the_electrodes": {"crystal": "rock-salt TiN", "face": "Ti-ended TiN(111)", "r²SCAN+rVV10_bulk_a_b_c_A": [4.222, 4.222, 4.222], "principal_strains_to_fit_the_film_percent": [1.4, 1.2], "atomic_planes": 7, "atoms_in_its_first_plane": {"Ti": 10}}, "energy_to_make_it_eV": {"r²SCAN+rVV10": 0.53, "PBEsol": 0.48, "LDA": 0.36, "RPBE": 0.77, "the_methods_agree_in_sign": "yes", "PBEsol_on_a_finer_k-mesh": 0.48, "r²SCAN+rVV10_with_spin": 0.51}, "without_the_defect": {"outcome": "It stays polar, with 90% of the bulk's polarisation across its middle, though at a face it became distorted.", "r²SCAN+rVV10_barriers_at_the_bottom_and_top_eV": {"for_electrons": [0.93, 0.39], "for_holes": [3.65, 4.19]}, "r²SCAN+rVV10_upward_field_MV_per_cm": -3.1}, "r²SCAN+rVV10_surroundings": {"the_moved_or_added_atom": {"height_above_the_bottom_cation_plane_A": 7.02, "its_nearest_atoms_A": "Hf 1.99; Zr 2.02; O 2.14; O 2.22; O 2.28; O 2.30; O 2.34; Hf 2.42", "Bader_charge_e": -0.53}, "electrons_that_the_electrode's_own_atoms_gain_at_the_bottom_and_top_by_Bader": [-0.05, -0.03], "cation_planes_from_the_bottom": {"height_A": [0.0, 2.49, 5.02, 7.52, 10.05, 12.61, 15.12, 17.43], "cations'_offset_above_their_layer's_anions_A": [null, 0.29, 0.3, 0.24, 0.21, 0.22, 0.14, null], "that_offset_in_the_bulk_A": [0.29, 0.29, 0.29, 0.29, 0.29, 0.29, 0.29, 0.29], "states_at_the_Fermi_level_per_eV_and_cation": [0.22, 0.01, 0.001, 0.00016, 0.00044, 0.0069, 0.038, 0.29], "cations'_mean_Bader_charge_e": [2.22, 2.67, 2.66, 2.66, 2.67, 2.64, 2.54, 1.99], "that_offset_without_the_defect_A": [null, 0.25, 0.26, 0.26, 0.26, 0.26, 0.18, null], "the_defect's_shift_of_the_bands_against_the_Fermi_level_eV": [0.05, 0.19, 0.3, 0.23, 0.18, 0.18, 0.07, 0.0]}}, "r²SCAN+rVV10_structure": {"formula": "O96Hf24Zr24Ti40N30H1", "cell_A": [[5.245, 0.0, 0.0], [0.005, 15.105, 0.0], [0.936, -7.688, 29.953]], "only_these_atoms_are_printed": "those within 4.5 Å of the defect", "atoms_x_y_z_A": "O 4.62 5.85 3.18; O 3.91 3.49 3.67; O 1.27 3.88 3.71; Zr 2.52 2.46 4.97; Zr 2.50 7.54 4.99; Hf 5.13 4.82 5.06; O 3.30 5.77 5.59; O 0.72 6.62 5.60; O 0.79 1.45 5.77; O 4.05 3.27 6.19; O 1.49 3.82 6.26; O 4.05 8.46 6.28; O 1.42 8.90 6.29; H 4.95 5.13 7.02; Zr 3.00 4.83 7.45; Hf 0.20 7.45 7.50; Hf 0.27 2.54 7.54; O 1.86 6.42 8.18; O 2.01 1.52 8.26; O 4.61 0.84 8.29; O 4.31 6.20 8.75; O 3.99 3.53 8.78; O 1.24 8.78 8.79; O 3.86 8.64 8.81; O 1.31 3.87 8.84; Zr 2.67 7.36 9.94; Hf 5.18 4.82 10.11; O 0.93 6.41 10.90; O 3.52 5.87 11.06"}, "run_times": ["r²SCAN+rVV10 relaxation of the film's bulk crystal in VASP (12 atoms): 974 s on 32 vCPUs (AMD EPYC).", "r²SCAN+rVV10, PBEsol, LDA, RPBE, TASK band edges of the film's bulk crystal in VASP (12 atoms): 110 s on 32 vCPUs (AMD EPYC).", "HSE06 band edges of the film's bulk crystal in VASP (12 atoms): 2,856 s on 32 vCPUs (AMD EPYC).", "r²SCAN+rVV10 Berry phases and PBEsol optical permittivity of the film's bulk crystal in VASP (12 atoms): 1,084 s on 32 vCPUs (AMD EPYC).", "r²SCAN+rVV10 relaxation of an electrode's bulk crystal in VASP (8 atoms): 752 s on 16 vCPUs (AMD EPYC).", "r²SCAN+rVV10 relaxation and single points of a molecule in VASP (2 atoms): 117 s on 16 vCPUs (AMD EPYC).", "search for an interface's structure with the learned potential PET-MAD, 2 runs (142 atoms): 795 to 835 s each on 32 vCPUs (AMD EPYC).", "first relaxation of a capacitor with the learned potential PET-MAD, 8 runs (178 to 214 atoms): 18 to 47 s each on 8 vCPUs (AMD EPYC, Intel Xeon).", "r²SCAN+rVV10 relaxation of a capacitor in VASP, with steps from PET-MAD, 13 runs (178 to 215 atoms): 3,230 to 9,263 s each on 32 vCPUs (AMD EPYC, Intel Xeon).", "search for a defect's site with the learned potential PET-MAD (214 atoms): 217 s on 32 vCPUs (AMD EPYC).", "r²SCAN+rVV10 single point of a capacitor in VASP, with Bader charges by critic2, 2 runs (214 to 215 atoms): 2,504 to 3,050 s each on 32 vCPUs (AMD EPYC).", "PBEsol, LDA, RPBE single points of a capacitor in VASP, 2 runs (214 to 215 atoms): 2,857 to 3,571 s each on 32 vCPUs (AMD EPYC, Intel Xeon).", "PBEsol single point of a capacitor in VASP, 2 runs (214 to 215 atoms): 3,536 to 5,294 s each on 32 vCPUs (AMD EPYC).", "r²SCAN+rVV10 single point of a capacitor with spin in VASP, 2 runs (214 to 215 atoms): 5,934 to 6,307 s each on 32 vCPUs (AMD EPYC).", "TASK single point of a capacitor in VASP (214 atoms): 1,863 s on 32 vCPUs (AMD EPYC).", "r²SCAN+rVV10 band edges and Berry phase of a crystal that repeats the film's middle in VASP (12 atoms): 80 s on 32 vCPUs (AMD EPYC)."]}